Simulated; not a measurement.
{"property": "segregation of a dopant, solute or vacancy to a planar fault", "host": "ZnO", "host_structure": "wurtzite", "fault": "I2 stacking fault on (0 0 0 1)", "guest": "Be on a site of Zn, neutral", "series": ["Guests on sites of Zn at the I2 stacking fault on (0 0 0 1) in wurtzite ZnO"], "definition": "A segregation energy is that of the cell with the guest at a site, less that with it at the reference, 12.7 Å from the fault's middle. A negative one means that the fault binds the guest. The record is for this charge alone, which needn't be the stable one.", "method": "r²SCAN, with plane waves and PAW, in a fixed periodic cell of 240 sites, in which the faults lie 26 Å apart and the guest 11.2 Å from its images. The learned potential PET-MAD, which knows no charge, relaxed 24 starts, with the guest or its neighbours pushed off each site. r²SCAN relaxed every atom, from each ideal site, shaken and without symmetry. The plane waves faded out smoothly about a cutoff of 540 eV, with Gaussian smearing of 0.01 eV, and energies are taken to zero width. The k-mesh was 2×2×1, shifted off Γ. The DFT code's search for lower electronic states ran on each final structure, and included magnetic ones. HSE06 and PBEsol repeated the main sites as single points on r²SCAN's structures, at 510 and 510 eV. The structures were scaled by 0.999 for PBEsol, which brings the pure host to that functional's own volume. There is no spin–orbit coupling, and no vibration or temperature. Neighbours are listed out to 2.40 Å, or to 1.22 times the nearest one's distance if that is more.", "known_errors": "No segregation energy has been checked against a measurement. Wider or longer cells moved ten guests' energies by 0.003 eV (3%) on average, and at most by 0.019. A search with about three times the starts, and harder shakes, changed one of 32 cases drawn at random by over 0.01 eV: an interstitial H, by 0.08. None of those guests had a lone pair.", "segregation_energy_on_the_site_nearest_the_fault's_middle_eV": {"r2SCAN": 0.025, "HSE06": 0.036, "PBEsol": 0.018}, "agreement": "The methods agree on the sign. They span 0.018, or 68% of their mean size.", "lowest_site_near_the_fault": {"height_ang": -4.91, "segregation_energy_eV": {"r2SCAN": 0.0, "HSE06": 0.0, "PBEsol": 0.0}}, "sites": [{"height_ang": 0.32, "segregation_energy_eV": {"r2SCAN": 0.025, "HSE06": 0.036, "PBEsol": 0.018}, "r2SCAN": {"without_the_guest": {"stacking": "cubic", "neighbours_ang": "3 O at 1.972, 1 O at 1.982", "bader_charge_e": 1.28}, "neighbours_ang": "1 O at 1.697, 3 O at 1.708", "move_off_the_site_ang": 0.02, "bader_charge_e": 1.77, "gap_on_a_mesh_that_misses_the_band_edges_eV": 1.86}}, {"height_ang": -2.3, "segregation_energy_eV": {"r2SCAN": 0.018, "HSE06": 0.024, "PBEsol": 0.013}, "r2SCAN": {"without_the_guest": {"stacking": "cubic", "neighbours_ang": "3 O at 1.972, 1 O at 1.982", "bader_charge_e": 1.29}, "neighbours_ang": "1 O at 1.700, 3 O at 1.708", "move_off_the_site_ang": 0.01, "bader_charge_e": 1.77, "gap_on_a_mesh_that_misses_the_band_edges_eV": 1.87}}, {"height_ang": 2.93, "segregation_energy_eV": {"r2SCAN": 0.004}, "r2SCAN": {"without_the_guest": {"stacking": "hexagonal", "neighbours_ang": "3 O at 1.972, 1 O at 1.977", "bader_charge_e": 1.28}, "neighbours_ang": "1 O at 1.690, 3 O at 1.710", "move_off_the_site_ang": 0.03, "bader_charge_e": 1.77, "gap_on_a_mesh_that_misses_the_band_edges_eV": 1.83}}, {"height_ang": -4.91, "segregation_energy_eV": {"r2SCAN": 0.0, "HSE06": 0.0, "PBEsol": 0.0}, "r2SCAN": {"without_the_guest": {"stacking": "hexagonal", "neighbours_ang": "3 O at 1.971, 1 O at 1.977", "bader_charge_e": 1.29}, "neighbours_ang": "1 O at 1.692, 3 O at 1.709", "move_off_the_site_ang": 0.02, "bader_charge_e": 1.77, "gap_on_a_mesh_that_misses_the_band_edges_eV": 1.86}}, {"height_ang": 10.75, "segregation_energy_eV": {"r2SCAN": 0.0}, "r2SCAN": {"without_the_guest": {"stacking": "hexagonal", "neighbours_ang": "3 O at 1.971, 1 O at 1.977", "bader_charge_e": 1.29}, "neighbours_ang": "1 O at 1.693, 3 O at 1.709", "move_off_the_site_ang": 0.02, "bader_charge_e": 1.77, "gap_on_a_mesh_that_misses_the_band_edges_eV": 1.79}}, {"height_ang": -12.73, "role": "the reference", "stands_at_eV": 0.0, "r2SCAN": {"without_the_guest": {"stacking": "hexagonal", "neighbours_ang": "3 O at 1.971, 1 O at 1.977", "bader_charge_e": 1.29}, "neighbours_ang": "1 O at 1.693, 3 O at 1.709", "move_off_the_site_ang": 0.02, "bader_charge_e": 1.77, "gap_on_a_mesh_that_misses_the_band_edges_eV": 1.79}}], "change_in_the_fault's_energy_for_each_percent_of_those_sites_mJ_per_m2": {"about": "It's an estimate for dilute guests spread at random, with no segregation. One part sums the energies on the 4 atomic planes of Zn nearest the fault, and is uncertain by about 0.4, from the reference alone. The other is from the fault's own stress, as each per cent changes the lattice by −0.173%, taken as alike along all axes.", "r2SCAN": -1.4, "its_parts": {"from_the_sites": 0.8, "from_the_lattice": -2.2}}, "relaxation_volume_at_the_reference_from_the_cell's_pressure_r2SCAN_ang3": -12.3, "clean_fault_r2SCAN": {"energy_mJ_per_m2": 68.4, "expansion_along_the_normal_ang": 0.025, "volume_for_each_site_ang3": 11.82}, "perfect_crystal_r2SCAN": {"space_group": "P6_3mc (186)", "unstrained_cell_to_which_the_indices_refer": {"a_ang": 3.236, "b_ang": 3.236, "c_ang": 5.212, "alpha": 90.0, "beta": 90.0, "gamma": 120.0}, "bulk_modulus_at_fixed_shape_and_sites_GPa": 150, "unstrained_gap_eV": 1.26}, "structures_r2SCAN": {"about": "The atoms are those nearest the guest, in Å from it, with z along the fault's normal.", "cell_ang": [[9.707, -5.604, 0.0], [0.0, 11.208, 0.0], [-1.618, -0.934, 26.083]], "at_a_height_of_0.32_ang": ["Be 0.000 0.000 0.000", "O 0.001 -0.001 1.697", "O -1.398 -0.807 -0.558", "O 0.000 1.615 -0.557", "O 1.399 -0.807 -0.558", "Zn -1.571 0.907 2.523", "Zn 1.573 0.907 2.524", "Zn 0.000 -1.816 2.524", "Zn -1.574 -0.909 -2.551", "Zn 0.000 1.817 -2.551", "Zn 1.574 -0.908 -2.551", "Zn -1.578 -2.730 -0.021", "Zn 1.578 -2.730 -0.021", "Zn 1.576 2.732 -0.021", "Zn 3.154 -0.001 -0.021", "Zn -3.154 -0.001 -0.021", "Zn -1.575 2.732 -0.021"], "at_the_reference": ["Be 0.000 0.000 0.000", "O 0.000 0.000 1.693", "O -1.399 -0.808 -0.558", "O 1.399 -0.808 -0.558", "O 0.000 1.616 -0.558", "Zn -1.571 -0.907 2.519", "Zn 1.571 -0.907 2.519", "Zn 0.000 1.814 2.519", "Zn -1.575 -0.909 -2.548", "Zn 1.575 -0.909 -2.548", "Zn 0.000 1.819 -2.548", "Zn 1.580 2.732 -0.023", "Zn 3.156 0.003 -0.023", "Zn -1.575 -2.734 -0.023", "Zn 1.576 -2.734 -0.023", "Zn -3.156 0.003 -0.023", "Zn -1.580 2.732 -0.023", "O 0.000 0.000 -3.280"]}, "run_times": ["r²SCAN relaxation of the perfect crystal, in the DFT code (4 atoms): 13 s on 8 vCPUs (AMD EPYC).", "r²SCAN relaxation of a fault, with single points of it and of the perfect crystal, in the DFT code (20 atoms): 61 s on 16 vCPUs (AMD EPYC).", "a search of a guest's sites and forms on the learned potential PET-MAD (240 atoms): 88 s on 16 vCPUs (Intel Xeon).", "r²SCAN runs of the wide cell without a guest, in the DFT code, 2 runs (240 atoms): 56 to 207 s each on 16 vCPUs (AMD EPYC, Intel Xeon).", "r²SCAN relaxation and single point of a guest at one site, in the DFT code, 6 runs (240 atoms): 417 to 891 s each on 16 vCPUs (AMD EPYC, Intel Xeon).", "HSE06 single points on r²SCAN's structures, in the DFT code (240 atoms): 115 s on one H100.", "PBEsol search for the perfect crystal's volume, in the DFT code (4 atoms): 4 s on 8 vCPUs (AMD EPYC).", "PBEsol single points on r²SCAN's structures, in the DFT code, 4 runs (240 atoms): 276 to 536 s each on 16 vCPUs (AMD EPYC 9755, Intel Xeon 6975P-C, Intel Xeon Platinum 8488C)."]}